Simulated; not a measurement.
{"series": "Wet etching by OH⁻, with 3 further water molecules: M(OH)₂ with two M′H₃ groups, one of which leaves", "what_changes": "the elements M and M′", "about": "These values are gathered from the members' own records, and the series may have further members that aren't given here. A pair of members is compared in the methods that have both. The methods disagree on it if two put it in opposite orders, each by more than any stated margin, and it's otherwise too close to tell if one is within that margin. Signs are counted likewise. A percentage is null where the mean size is within the margin. Agreement between methods doesn't show that they're right.", "quantities": [{"quantity": "the free-energy barrier at 25 °C, in kJ/mol, as the largest rise from the separate reactants, their complex or an intermediate", "methods_and_checks": ["Each cluster is a free molecule, whose name gives the bond that breaks after a dash, or as atoms 1 and 2 of its SMILES, and one step's rate isn't a film's etch rate. The functionals' values are def2-TZVPD single points by PySCF 2.15.1, in SMD water unless another continuum is named, on B3LYP-D4's structures, which a learned potential proposed, and with B3LYP-D4's vibrations. Any CCSD(T) is Psi4 1.11's DLPNO, with MP2's correction to the basis limit and ωB97M-V's solvation. The separate reactants are the cluster alone, and the etchant with its waters, each at 1 mol/L but for water, which is pure. Every method's barrier is along the path whose top is the lowest found by ωB97M-V, though it may start from a minimum beside that path, and every method's highest free energy is on that same path, which needn't be the lowest by the other methods. These calculations missed their check against measurements. ωB97M-V's barriers are 13 kJ/mol (17%) off on average for molecules in water, and order 49 of 53 clearly different pairs rightly, but its differences are about as far off as the measured ones are large. Against films' etch rates it's 27 kJ/mol (30%) off for Si, Ge and their compounds, and 44 (54%) too low for metals' oxides. It orders only 24 of 35 clear pairs of films rightly, and wrongly makes nitride faster than silica in dilute HF, and Ge slower than Si in H₂O₂.", "Water's own path also runs in such a bath, so a barrier above water's doesn't mean that this etchant slows the step."], "members": [{"member": "Si(SiH₃)(OH)₂–SiH₃", "note": "Associative.", "ωB97M-V": 44.3, "PBE0-D3(BJ)": 53.4, "r²SCAN-D4": 50.4, "LC-ωPBE-D3(BJ)": 45.9, "CCSD(T)": 51.3, "ωB97M-V in C-PCM": 44.7}, {"member": "Si(GeH₃)(OH)₂–GeH₃", "note": "Associative.", "ωB97M-V": 49.2, "PBE0-D3(BJ)": 56.4, "r²SCAN-D4": 52.0, "LC-ωPBE-D3(BJ)": 52.6, "CCSD(T)": 55.8, "ωB97M-V in C-PCM": 44.4}, {"member": "Ge(SiH₃)(OH)₂–SiH₃", "note": "Associative.", "ωB97M-V": 77.1, "PBE0-D3(BJ)": 74.6, "r²SCAN-D4": 71.3, "LC-ωPBE-D3(BJ)": 89.6, "CCSD(T)": 81.8, "ωB97M-V in C-PCM": 67.3}, {"member": "Ge(GeH₃)(OH)₂–GeH₃", "note": "Associative.", "ωB97M-V": 74.5, "PBE0-D3(BJ)": 72.3, "r²SCAN-D4": 56.6, "LC-ωPBE-D3(BJ)": 87.2, "ωB97M-V in C-PCM": 60.4}], "agreement": {"margin": 4.0, "all methods": {"on_each_member's_sign": {"agree": 4, "disagree": 0}, "on_each_pair's_order": {"agree": 4, "disagree": 0, "too_close_to_tell": 2}}, "PBE0-D3(BJ) against ωB97M-V": {"on_each_member's_sign": {"agree": 4, "disagree": 0}, "on_each_pair's_order": {"agree": 4, "disagree": 0, "too_close_to_tell": 2}, "mean_difference": 2.9, "mean_absolute_difference_as_percent_of_the_mean_size": 8.6, "mean_absolute_difference_in_changes_between_members_as_percent_of_their_mean_size": 35.7}, "r²SCAN-D4 against ωB97M-V": {"on_each_member's_sign": {"agree": 4, "disagree": 0}, "on_each_pair's_order": {"agree": 4, "disagree": 0, "too_close_to_tell": 2}, "mean_difference": -3.7, "mean_absolute_difference_as_percent_of_the_mean_size": 13.3, "mean_absolute_difference_in_changes_between_members_as_percent_of_their_mean_size": 65.2}, "LC-ωPBE-D3(BJ) against ωB97M-V": {"on_each_member's_sign": {"agree": 4, "disagree": 0}, "on_each_pair's_order": {"agree": 5, "disagree": 0, "too_close_to_tell": 1}, "mean_difference": 7.55, "mean_absolute_difference_as_percent_of_the_mean_size": 12.3, "mean_absolute_difference_in_changes_between_members_as_percent_of_their_mean_size": 34.3}, "ωB97M-V in C-PCM against ωB97M-V": {"on_each_member's_sign": {"agree": 4, "disagree": 0}, "on_each_pair's_order": {"agree": 4, "disagree": 0, "too_close_to_tell": 2}, "mean_difference": -7.07, "mean_absolute_difference_as_percent_of_the_mean_size": 11.9, "mean_absolute_difference_in_changes_between_members_as_percent_of_their_mean_size": 39.2}, "CCSD(T) against ωB97M-V": {"on_each_member's_sign": {"agree": 3, "disagree": 0}, "on_each_pair's_order": {"agree": 3, "disagree": 0}, "mean_difference": 6.1, "mean_absolute_difference_as_percent_of_the_mean_size": 10.7, "mean_absolute_difference_in_changes_between_members_as_percent_of_their_mean_size": 7.0}}}, {"quantity": "the path's highest free energy above the separate reactants at 25 °C, in kJ/mol", "methods_and_checks": ["Each cluster is a free molecule, whose name gives the bond that breaks after a dash, or as atoms 1 and 2 of its SMILES, and one step's rate isn't a film's etch rate. The functionals' values are def2-TZVPD single points by PySCF 2.15.1, in SMD water unless another continuum is named, on B3LYP-D4's structures, which a learned potential proposed, and with B3LYP-D4's vibrations. Any CCSD(T) is Psi4 1.11's DLPNO, with MP2's correction to the basis limit and ωB97M-V's solvation. The separate reactants are the cluster alone, and the etchant with its waters, each at 1 mol/L but for water, which is pure. Every method's barrier is along the path whose top is the lowest found by ωB97M-V, though it may start from a minimum beside that path, and every method's highest free energy is on that same path, which needn't be the lowest by the other methods. These calculations missed their check against measurements. ωB97M-V's barriers are 13 kJ/mol (17%) off on average for molecules in water, and order 49 of 53 clearly different pairs rightly, but its differences are about as far off as the measured ones are large. Against films' etch rates it's 27 kJ/mol (30%) off for Si, Ge and their compounds, and 44 (54%) too low for metals' oxides. It orders only 24 of 35 clear pairs of films rightly, and wrongly makes nitride faster than silica in dilute HF, and Ge slower than Si in H₂O₂.", "Water's own path also runs in such a bath, so a barrier above water's doesn't mean that this etchant slows the step."], "members": [{"member": "Si(SiH₃)(OH)₂–SiH₃", "ωB97M-V": 33.4, "PBE0-D3(BJ)": 39.0, "r²SCAN-D4": 31.2, "LC-ωPBE-D3(BJ)": 41.5, "CCSD(T)": 40.2, "ωB97M-V in C-PCM": 28.2}, {"member": "Si(GeH₃)(OH)₂–GeH₃", "ωB97M-V": 37.7, "PBE0-D3(BJ)": 41.6, "r²SCAN-D4": 31.5, "LC-ωPBE-D3(BJ)": 48.3, "CCSD(T)": 42.8, "ωB97M-V in C-PCM": 26.1}, {"member": "Ge(SiH₃)(OH)₂–SiH₃", "ωB97M-V": 77.1, "PBE0-D3(BJ)": 74.6, "r²SCAN-D4": 71.3, "LC-ωPBE-D3(BJ)": 89.6, "CCSD(T)": 81.8, "ωB97M-V in C-PCM": 67.3}, {"member": "Ge(GeH₃)(OH)₂–GeH₃", "ωB97M-V": 74.5, "PBE0-D3(BJ)": 72.3, "r²SCAN-D4": 56.6, "LC-ωPBE-D3(BJ)": 87.2, "ωB97M-V in C-PCM": 60.4}], "agreement": {"margin": 4.0, "all methods": {"on_each_member's_sign": {"agree": 4, "disagree": 0}, "on_each_pair's_order": {"agree": 4, "disagree": 0, "too_close_to_tell": 2}}, "PBE0-D3(BJ) against ωB97M-V": {"on_each_member's_sign": {"agree": 4, "disagree": 0}, "on_each_pair's_order": {"agree": 4, "disagree": 0, "too_close_to_tell": 2}, "mean_difference": 1.2, "mean_absolute_difference_as_percent_of_the_mean_size": 6.4, "mean_absolute_difference_in_changes_between_members_as_percent_of_their_mean_size": 18.1}, "r²SCAN-D4 against ωB97M-V": {"on_each_member's_sign": {"agree": 4, "disagree": 0}, "on_each_pair's_order": {"agree": 4, "disagree": 0, "too_close_to_tell": 2}, "mean_difference": -8.02, "mean_absolute_difference_as_percent_of_the_mean_size": 14.4, "mean_absolute_difference_in_changes_between_members_as_percent_of_their_mean_size": 28.3}, "LC-ωPBE-D3(BJ) against ωB97M-V": {"on_each_member's_sign": {"agree": 4, "disagree": 0}, "on_each_pair's_order": {"agree": 5, "disagree": 0, "too_close_to_tell": 1}, "mean_difference": 11.0, "mean_absolute_difference_as_percent_of_the_mean_size": 19.7, "mean_absolute_difference_in_changes_between_members_as_percent_of_their_mean_size": 9.4}, "ωB97M-V in C-PCM against ωB97M-V": {"on_each_member's_sign": {"agree": 4, "disagree": 0}, "on_each_pair's_order": {"agree": 4, "disagree": 0, "too_close_to_tell": 2}, "mean_difference": -10.2, "mean_absolute_difference_as_percent_of_the_mean_size": 18.3, "mean_absolute_difference_in_changes_between_members_as_percent_of_their_mean_size": 17.0}, "CCSD(T) against ωB97M-V": {"on_each_member's_sign": {"agree": 3, "disagree": 0}, "on_each_pair's_order": {"agree": 2, "disagree": 0, "too_close_to_tell": 1}, "mean_difference": 5.53, "mean_absolute_difference_as_percent_of_the_mean_size": 11.2, "mean_absolute_difference_in_changes_between_members_as_percent_of_their_mean_size": 4.8}}}]}